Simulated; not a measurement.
{"subject": "Segregation of In to the Σ3 (111)[1-10] symmetric tilt boundary of Cu (fcc)", "series": ["Guests at the Σ3 (111)[1-10] symmetric tilt boundary of Cu (fcc), in which the guest changes", "In at the grain boundaries of Cu (fcc), in which the boundary changes", "In at the Σ3 (111)[1-10] symmetric tilt boundary of fcc metals, in which the host changes"], "method": "Plane-wave PAW r²SCAN, at a cutoff of 450 eV, with no spin–orbit coupling, zero-point energy or entropy. The periodic cell has 144 sites and one guest for every 0.66 nm² of the boundary, 8.8 Å from its images. Its size is fixed, and its second boundary, whose atoms are held, is 12.4 Å away. The learned potential PET-MAD proposed forms at the boundary from 15 starts. r²SCAN relaxed 2 of those forms, mostly the likeliest to be lowest. The perfect crystal, in a cell of 108 sites, was searched likewise. The starts had the guest both on sites and in holes, and an atom that it replaces goes to the perfect crystal. A guest beside a vacancy wasn't tried, and a large one may lie lower there. Relaxations ran to 0.015 eV/Å, looser than the program's default, on 6 k-points with a Gaussian smearing of 0.25 eV. Each energy is a single point on 35 k-points, at a smearing of 0.15 eV, with a search for lower electronic states, extrapolated to no smearing. In those the program solves a few k-points and interpolates to the rest, which isn't its default, and the search's trials take a coarser mesh. The other cells' meshes are about as dense. The other methods are such single points on r²SCAN's lowest structures, scaled to their own volume of Cu: PBEsol (360 eV, lengths × 0.9964) and RPBE (360 eV, lengths × 1.0269). Neighbours are an element's atoms up to 1.25 times as far as its nearest. A segregation energy is a form's energy less that of the guest's lowest form in the perfect crystal, so a negative one means that the boundary binds it. Whether the guest would dissolve or precipitate isn't tested.", "known_errors": "In our tests on 14 cases in metals, twice the area moved the lowest segregation energy by 0.04 eV on average (6% of the mean size, and at most 0.20 eV), and the change in the work of separation by 0.05 eV on average (5% of the mean size, and at most 0.39 eV). Harder searches on other potentials found a form over 0.05 eV lower, in the bulk or at the boundary, in none of 40 random cases, and on the faces in 1 of 40.", "lab_check": "This sort missed its lab check, of segregation energies in metals. Differences between guests' enthalpies in one metal were off by 0.43 eV, or 139% of their measured size. The median of three of our higher-energy boundaries stood for a polycrystal. Ours is the lowest site's energy at 0 K, while a measurement is made hot, and averages over many sites.", "clean_boundary": {"method": "r²SCAN", "crystal": "fcc", "sigma": 3, "disorientation_deg": 60.0, "energy_J_m2": 0.024, "excess_volume_A": -0.0, "work_of_separation_J_m2": 3.15, "roomiest_hole_radius_A": 1.79, "roomiest_hole_radius_in_the_bulk_A": 1.79, "repeat_in_coincidence_cells": 1, "found_by": "A search of 3,379 trials on interatomic potentials, ranked by the learned PET-MAD, varied the grains' slide, the boundary's number of atoms and its repeat, at the crystal's composition. r²SCAN relaxed the lowest candidates, and this is the lowest of those that ended soundly, or the simplest that ties with it."}, "in_the_perfect_crystal": [{"form": "in place of Cu", "r²SCAN": {"site_without_the_guest": {"neighbours": "12 Cu at a mean 2.53 Å", "Voronoi_volume_A3": 11.4}, "guest_to_neighbours_A": {"Cu": [2.61, 2.62, 2.62, 2.62, 2.62, 2.62, 2.62, 2.62, 2.62, 2.62, 2.62, 2.62]}, "guest_Voronoi_volume_A3": 12.6, "largest_move_of_the_host_A": 0.09, "guest_Bader_charge_e": 0.42}}], "at_the_boundary": [{"form": "in place of Cu, on the plane", "such_places_per_nm2": 18.06, "r²SCAN": {"site_without_the_guest": {"neighbours": "12 Cu at a mean 2.53 Å", "Voronoi_volume_A3": 11.4}, "guest_to_neighbours_A": {"Cu": [2.6, 2.6, 2.6, 2.6, 2.6, 2.6, 2.62, 2.62, 2.63, 2.63, 2.63, 2.63]}, "guest_Voronoi_volume_A3": 12.6, "largest_move_of_the_host_A": 0.11, "guest_Bader_charge_e": 0.42, "segregation_energy_eV": 0.01}}, {"form": "in place of Cu, 2.1 Å from the plane", "such_places_per_nm2": 36.13, "r²SCAN": {"site_without_the_guest": {"neighbours": "12 Cu at a mean 2.53 Å", "Voronoi_volume_A3": 11.4}, "guest_to_neighbours_A": {"Cu": [2.6, 2.6, 2.6, 2.6, 2.6, 2.6, 2.62, 2.62, 2.62, 2.62, 2.62, 2.62]}, "guest_Voronoi_volume_A3": 12.6, "largest_move_of_the_host_A": 0.11, "guest_Bader_charge_e": 0.42, "segregation_energy_eV": 0.03}}], "lowest_form": {"segregation_energy_eV": {"r²SCAN": 0.01, "PBEsol": 0.0, "RPBE": 0.01}, "agreement": "In r²SCAN, PBEsol and RPBE the value is within 0.05 eV of zero."}, "cohesion": {"method": "The cell is parted at the weakest cut that was found for the clean boundary (others may be as weak) by 13 Å of vacuum, with a dipole correction, and relaxed. The change in the work of separation is the guest's energy on the faces less that in its lowest form at the boundary (Rice and Wang's measure), so a positive one strengthens it and a negative one embrittles it. This is ideal brittle parting, with no plasticity, and it matters only as far as the guest gathers there. r²SCAN relaxed 3 of the potential's forms on the faces.", "lab_check": "This sort passed its lab check, of the sign of a guest's effect on cohesion in metals. Most of those measurements are loose, and the size of the change is unchecked.", "with_the_guest_in_its_lowest_form_on_or_just_under_either_face": {"form": "in place of Cu, 0.7 Å beyond the outermost plane of a face", "r²SCAN": {"site_without_the_guest": {"neighbours": "9 Cu at a mean 2.52 Å"}, "guest_off_that_site_A": 0.69, "guest_to_neighbours_A": {"Cu": [2.65, 2.65, 2.65, 2.65, 2.65, 2.65, 3.07, 3.07, 3.07]}, "largest_move_of_the_host_A": 0.06, "guest_Bader_charge_e": 0.33, "change_in_work_function_eV": -0.12, "segregation_energy_eV": -1.24}, "change_in_work_of_separation_eV_per_guest": {"r²SCAN": -1.25, "PBEsol": -1.21, "RPBE": -1.04}, "at_this_coverage": {"r²SCAN": {"J_m2": -0.3, "percent_of_the_clean_work": -9.6}}, "agreement": "The methods agree on the sign. In r²SCAN, PBEsol and RPBE it lowers the work of separation of the boundary. They span 0.21 eV, or 17% of the largest."}, "with_the_guest_left_where_that_cut_finds_it": "the same form"}, "structure": {"about": "The lowest form at the boundary, relaxed in r²SCAN, in Å, from the guest outwards. The boundary is normal to z.", "cell": [[7.585, -4.379, 0.0], [7.585, 4.379, 0.0], [0.0, 0.0, 24.772]], "atoms": "In 0.00 0.00 0.00; Cu 1.31 2.25 0.00; Cu 1.29 -2.26 0.00; Cu 2.60 0.01 0.00; Cu -1.29 -2.26 0.00; Cu -1.31 2.25 0.00; Cu -2.60 0.01 0.00; Cu -1.30 0.75 2.15; Cu -1.30 0.75 -2.15; Cu 1.31 0.75 -2.15; Cu 0.01 -1.51 -2.15; Cu 0.01 -1.51 2.15; Cu 1.31 0.75 2.15; Cu -2.51 -1.46 2.08; Cu 0.01 2.91 2.08; Cu 0.01 2.91 -2.08; Cu -2.51 -1.46 -2.08; Cu 2.52 -1.46 -2.08; Cu 2.53 -1.46 2.08; Cu 3.79 -2.19 0.00; Cu 0.00 4.37 0.00; Cu -3.79 -2.19 0.00; Cu -3.80 0.74 2.09; Cu -3.80 0.74 -2.09; Cu 3.81 0.74 -2.09; Cu 3.81 0.74 2.09; Cu 0.01 1.45 -4.17; Cu -1.25 -0.74 4.17; Cu 0.01 1.45 4.17; Cu -1.25 -0.74 -4.17; Cu 1.28 -0.74 -4.17; Cu 1.28 -0.74 4.17; Cu -5.06 0.00 0.00; Cu 5.06 0.00 0.00; Cu -2.53 1.46 4.17; Cu -2.53 1.46 -4.17; Cu 2.56 1.46 -4.17; Cu 0.01 -2.94 -4.17; Cu 2.56 1.46 4.17; Cu 0.01 -2.95 4.17; Cu -5.03 -1.46 2.09; Cu -5.03 -1.46 -2.09; Cu 5.04 -1.46 -2.09; Cu 5.04 -1.46 2.09; Cu -1.26 3.63 4.15; Cu -3.77 -0.73 4.15; Cu -1.26 3.63 -4.15; Cu -3.77 -0.73 -4.15; Cu 1.28 3.63 -4.15; Cu -2.51 -2.92 -4.15; Cu 1.28 3.63 4.15; Cu -2.51 -2.92 4.15; Cu 3.80 -0.73 4.15; Cu 3.80 -0.73 -4.15; Cu 0.02 -0.01 6.22; Cu 0.01 -0.01 -6.22; Cu -6.32 0.71 2.09; Cu -6.32 0.71 -2.09; Cu -5.06 1.46 4.15; Cu -5.06 1.46 -4.15; Cu 6.33 0.71 -2.09; Cu 6.33 0.71 2.09; Cu -2.51 -0.01 6.22; Cu -1.25 2.18 6.22; Cu -1.25 2.18 -6.22; Cu -2.51 -0.01 -6.22; Cu 1.28 2.18 -6.22; Cu -1.25 -2.20 -6.22; Cu -1.25 -2.20 6.22; Cu 1.28 2.18 6.22; Cu 1.28 -2.20 6.22; Cu 2.54 -0.01 6.22; Cu 2.54 -0.01 -6.22; Cu 1.28 -2.20 -6.22; Cu -3.77 -2.19 -6.21; Cu 0.02 4.36 -6.21; Cu 0.01 4.36 6.21; Cu -3.77 -2.19 6.21; Cu -3.78 2.19 6.21; Cu -3.78 2.19 -6.21; Cu -5.04 -0.01 -6.20; Cu -5.04 -0.01 6.20; Cu 5.07 -0.01 6.20; Cu 5.07 -0.01 -6.20; Cu -1.25 0.72 8.27; Cu -1.25 0.72 -8.27; Cu 1.28 0.72 8.27; Cu 0.02 -1.47 8.27; Cu 1.28 0.72 -8.27; Cu 0.02 -1.47 -8.27; Cu 0.02 2.91 -8.27; Cu -2.51 -1.47 -8.27; Cu -2.51 -1.47 8.27; Cu 0.02 2.91 8.27; Cu 2.55 -1.47 8.27; Cu 2.55 -1.47 -8.27; Cu -2.51 2.91 8.27; Cu -3.78 0.72 8.27; Cu -2.51 2.91 -8.27; Cu -3.77 0.72 -8.27; Cu 3.81 0.72 8.27; Cu 3.81 0.72 -8.27; Cu -5.03 -1.47 -8.27; Cu -5.04 -1.47 8.27; Cu -6.30 0.72 -8.27; Cu -6.30 0.72 8.27; Cu 0.02 1.45 10.33; Cu -1.24 -0.74 10.33; Cu 0.03 1.44 -10.33; Cu -1.24 -0.74 -10.33; Cu 1.29 -0.74 10.33; Cu 1.29 -0.74 -10.33; Cu 6.34 0.72 8.27; Cu 6.34 0.72 -8.27; Cu -2.50 1.45 10.33; Cu -2.50 1.45 -10.33; Cu 2.55 1.45 10.33; Cu 0.02 -2.94 10.33; Cu 0.03 -2.94 -10.33; Cu 2.56 1.45 -10.33; Cu -3.77 -0.74 -10.32; Cu -1.24 3.63 -10.32; Cu -3.77 -0.74 10.32; Cu -1.24 3.63 10.32; Cu -2.50 -2.93 -10.32; Cu 1.29 3.63 -10.32; Cu -2.50 -2.93 10.32; Cu 1.29 3.63 10.32; Cu 3.82 -0.74 10.32; Cu 3.82 -0.74 -10.33; Cu -5.03 1.44 -10.33; Cu -5.03 1.45 10.32; Cu 0.03 -0.02 12.39; Cu -1.23 2.17 12.39; Cu -2.50 -0.02 12.39; Cu 1.30 2.17 12.39; Cu -1.23 -2.21 12.39; Cu 1.30 -2.21 12.39; Cu 2.56 -0.02 12.39; Cu -3.76 2.17 12.39; Cu -3.76 -2.21 12.39; Cu 0.03 4.36 12.39; Cu -5.02 -0.02 12.39; Cu 5.09 -0.02 12.39"}, "run_times": ["relaxations with the learned potential PET-MAD, which propose the guest's sites, 3 runs (108 to 144 atoms): 85 to 266 s each on 16 vCPUs (AMD EPYC, Intel Xeon).", "r²SCAN relaxation, 8 runs (108 to 144 atoms): 95 to 529 s each on 8 vCPUs (AMD EPYC, Intel Xeon).", "r²SCAN single point, with a search for lower electronic states, in the DFT code, 6 runs (108 to 144 atoms): 354 to 1,964 s each on 16 vCPUs (AMD EPYC, Intel Xeon).", "PBEsol stresses of the perfect crystal, for its lattice, in the DFT code (1 atoms): 4 s on 16 vCPUs (AMD EPYC).", "PBEsol single point, with a search for lower electronic states, in the DFT code, 2 runs (108 atoms): 319 to 676 s each on 8 vCPUs (AMD EPYC, Intel Xeon).", "RPBE stresses of the perfect crystal, for its lattice, in the DFT code (1 atoms): 5 s on 16 vCPUs (AMD EPYC).", "RPBE single point, with a search for lower electronic states, in the DFT code, 2 runs (108 atoms): 466 to 721 s each on 8 vCPUs (AMD EPYC, Intel Xeon).", "PBEsol single point, with a search for lower electronic states, in the DFT code, 2 runs (144 atoms): 351 to 811 s each on 16 vCPUs (AMD EPYC, Intel Xeon).", "RPBE single point, with a search for lower electronic states, in the DFT code, 2 runs (144 atoms): 362 to 560 s each on 16 vCPUs (AMD EPYC).", "r²SCAN relaxation, 5 runs (144 to 145 atoms): 144 to 1,266 s each on 16 vCPUs (AMD EPYC, Intel Xeon).", "r²SCAN single point, with a search for lower electronic states, in the DFT code (144 atoms): 63 s on one H100.", "PBEsol single point, with a search for lower electronic states, in the DFT code (144 atoms): 32 s on one H100.", "PBEsol single point, with a search for lower electronic states, in the DFT code (144 atoms): 35 s on one H200.", "RPBE single point, with a search for lower electronic states, in the DFT code (144 atoms): 36 s on one H100.", "RPBE single point, with a search for lower electronic states, in the DFT code (144 atoms): 42 s on one H200."]}